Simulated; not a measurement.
{"material": "R-3m BaGeF₆(11-20) on P-3m1 MgCl₂(0001)", "family": "junctions of semiconductors and insulators", "design": {"substrate": "MgCl2", "film": "BaGeF6", "fit": 1}, "method": "One abrupt interface between two stoichiometric slabs in vacuum, at 0 K, with the film strained to the substrate. Indices are on the axes of each space group's standard setting. Each crystal was relaxed beforehand in r²SCAN+rVV10 in VASP. The learned potential PET-MAD ranked its faces and endings, and with D3 chose the arrangement, and but for magnetic metals and some other magnets set the film's thinning and inner displacements and each slab's far face, which DFT holds as they are. r²SCAN+rVV10 in our DFT code (PAW, 480 eV, dipole correction) relaxed up to 6 Å on each side of the interface, and the same atoms of each slab alone, for up to three pairs of endings. The values are those of the pair with the highest work of separation less the cost of its two cuts, which is the potential's less what the bare slabs gain in DFT. Band edges are those of the unstrained bulk crystals in HSE06, plus any spin–orbit shift from r²SCAN in VASP, lined up by the atoms' potentials in each slab's middle, and followed to the interface along any field there.", "check_against_measurements": {"summary": "The valence offsets were compared with published measurements on 103 pairs, whatever face was measured, and the conduction offsets on 40, many of them derived from measured gaps. They were 0.91 and 0.93 eV off (root mean square). Half of the valence offsets were within 0.38 eV, but 19 missed by over 1 eV, and the worst by 3.9 eV. Sorted afterwards, those with a face that is said to be made neutral by a partly filled plane, or with a warning of a field, did no better than predicting no change, and those with a gap of over 6 eV were about 1.2 eV off. The work and the dipole are unchecked. About a fifth of the library was added after this comparison: most of its magnets, ordered alloys and semimetals, every crystal of over 24 atoms, and those with Pr, Nd or a noble gas.", "properties": {"valence offset": {"bar": "missed, with a mean error in a change of 0.92 eV, against a bar of 0.35 and 1.76 for predicting no change", "least_change_taken_as_resolved": "0.95 eV"}, "conduction offset": {"bar": "missed, with a mean error in a change of 0.70 eV, against a bar of 0.35 and 1.42 for predicting no change", "least_change_taken_as_resolved": "0.95 eV"}}}, "warnings": ["Nothing tests how far the two crystals would react in time, or whether this interface could be grown. Other faces, endings or oxygen contents can give very different values."], "substrate": {"formula": "MgCl2", "space_group": "P-3m1", "lattice_lengths_A": [3.615, 3.615, 5.845], "face": "(0001)", "cells_in_the_ending": 1, "outer_planes_before_relaxing": "Cl, Mg at 1.4 Å, Cl at 2.7 Å", "on_the_relaxed_bare_face": "each element's outermost atom lies at a depth of 0.0 Å for Cl and 1.4 Å for Mg", "hse06_gap_eV": 7.0, "r2scan_rvv10_gap_without_spin_orbit_coupling_eV": 6.38, "spin_orbit_coupling_included": false, "bare_ionisation_energy_eV": 8.92, "bare_electron_affinity_eV": 1.92}, "film": {"formula": "BaGeF6", "space_group": "R-3m", "lattice_lengths_A": [7.271, 7.271, 7.058], "face": "(11-20)", "cells_in_the_ending": 1, "outer_planes_before_relaxing": "F₂, BaGeF₂ at 1.3 Å, F₂ at 2.5 Å", "on_the_relaxed_bare_face": "each element's outermost atom lies at a depth of 0.0 Å for F, 1.2 Å for Ge and 1.4 Å for Ba", "note": "The lattice lengths are the unstrained crystal's, and the bare levels the strained film's.", "hse06_gap_eV": 8.56, "r2scan_rvv10_gap_without_spin_orbit_coupling_eV": 7.0, "spin_orbit_coupling_included": true, "bare_ionisation_energy_eV": 10.68, "bare_electron_affinity_eV": 2.12}, "fit": "3 cells of BaGeF₆(11-20) on 8 of MgCl₂(0001), with [0001] along [11-20], in 90.5 Å² and 216 atoms; the film is strained by +2.4% and −0.6% in the plane and −0.3% along its normal", "values": {"valence_offset_eV": -1.6, "conduction_offset_eV": -0.05, "work_of_separation_J_per_m2": 0.17, "shortest_distance_across_A": 2.96, "interface_dipole_eV": 0.16, "alignment": "between types I and II, as the two conduction edges are nearly level"}, "standard_errors": {}, "definitions": {"valence_offset_eV": "The film's valence edge less the substrate's.", "conduction_offset_eV": "The film's conduction edge less the substrate's.", "work_of_separation_J_per_m2": "The energy to part the interface into two relaxed slabs, with the film still strained.", "shortest_distance_across_A": "The shortest distance between an atom of the substrate and one of the film.", "interface_dipole_eV": "How far joining raises the film's levels against the substrate's, from where a common vacuum level puts them."}, "search": ["the learned potential PET-MAD, with D3's dispersion, relaxed 32 placings, and has a work of separation of 0.15 J/m² for this one", "MgCl₂ ends, before relaxing and in one cell of its face, in Cl, Mg at 1.4 Å, Cl at 2.7 Å", "BaGeF₆ ends, before relaxing and in one cell of its face, in F₂, BaGeF₂ at 1.3 Å, F₂ at 2.5 Å"], "other_endings": [], "bonding": "shortest distance across 2.96 Å (F–Cl, the film's atom first); contacts within 1.17 times their covalent radii and 0.7 Å of both atoms' shortest: none", "structure": {"cell_A": [[7.23, 0.0, 0.0], [0.0, 12.522, 0.0], [0.0, 0.0, 53.76]], "symbols": "Cl Mg Cl Cl Mg Cl Cl Mg Cl Cl Mg Cl Cl Mg Cl Cl Mg Cl Cl Mg Cl Cl Mg Cl Cl Mg Cl Cl Mg Cl Cl Mg Cl Cl Mg Cl Cl Mg Cl Cl Mg Cl Cl Mg Cl Cl Mg Cl Cl Mg Cl Cl Mg Cl Cl Mg Cl Cl Mg Cl Cl Mg Cl Cl Mg Cl Cl Mg Cl Cl Mg Cl Cl Mg Cl Cl Mg Cl Cl Mg Cl Cl Mg Cl Cl Mg Cl Cl Mg Cl Cl Mg Cl Cl Mg Cl F F Ba Ge F F F F F F Ba Ge F F F F F F Ba Ge F F F F F F Ba Ge F F F F F F Ba Ge F F F F F F Ba Ge F F F F F F Ba Ge F F F F F F Ba Ge F F F F F F Ba Ge F F F F F F Ba Ge F F F F F F Ba Ge F F F F F F Ba Ge F F F F F F Ba Ge F F F F F F Ba Ge F F F F F F Ba Ge F F F F", "substrate_atoms": 96, "positions_from_the_learned_potential_A": [[1.8, 1.04, 6.84], [7.22, 12.52, 8.22], [7.22, 2.08, 9.59], [1.81, 1.04, 12.68], [0.0, 0.0, 14.05], [-0.0, 2.09, 15.41], [1.81, 1.04, 18.52], [0.0, 0.0, 19.89], [-0.0, 2.09, 21.26], [1.81, 1.06, 24.31], [0.02, 0.01, 25.7], [0.0, 2.1, 27.08], [5.42, 1.04, 6.84], [3.61, 12.52, 8.22], [3.61, 2.08, 9.59], [5.42, 1.04, 12.68], [3.61, 0.0, 14.05], [3.61, 2.09, 15.41], [5.42, 1.04, 18.52], [3.61, 0.0, 19.89], [3.61, 2.09, 21.26], [5.44, 1.05, 24.33], [3.62, 0.02, 25.7], [3.61, 2.12, 27.02], [3.61, 4.17, 6.84], [1.8, 3.13, 8.22], [1.8, 5.21, 9.59], [3.61, 4.17, 12.68], [1.81, 3.13, 14.05], [1.81, 5.22, 15.41], [3.61, 4.17, 18.52], [1.81, 3.13, 19.89], [1.81, 5.22, 21.26], [3.6, 4.2, 24.31], [1.81, 3.14, 25.68], [1.81, 5.23, 27.09], [1.8, 7.3, 6.84], [7.22, 6.26, 8.22], [7.22, 8.34, 9.59], [1.81, 7.3, 12.68], [-0.0, 6.26, 14.05], [-0.0, 8.35, 15.41], [1.81, 7.3, 18.52], [-0.0, 6.26, 19.89], [-0.0, 8.35, 21.26], [1.84, 7.31, 24.33], [7.23, 6.28, 25.69], [0.03, 8.36, 27.02], [7.23, 4.17, 6.84], [5.42, 3.13, 8.22], [5.42, 5.21, 9.59], [7.23, 4.17, 12.68], [5.42, 3.13, 14.05], [5.42, 5.22, 15.41], [7.23, 4.17, 18.52], [5.42, 3.13, 19.89], [5.42, 5.22, 21.26], [0.01, 4.19, 24.33], [5.41, 3.15, 25.69], [5.42, 5.24, 27.02], [5.42, 7.3, 6.84], [3.61, 6.26, 8.22], [3.61, 8.34, 9.59], [5.42, 7.3, 12.68], [3.61, 6.26, 14.05], [3.61, 8.35, 15.41], [5.42, 7.3, 18.52], [3.61, 6.26, 19.89], [3.61, 8.35, 21.26], [5.42, 7.33, 24.32], [3.63, 6.27, 25.69], [3.64, 8.37, 27.1], [3.61, 10.43, 6.84], [1.8, 9.39, 8.22], [1.8, 11.47, 9.59], [3.61, 10.43, 12.68], [1.81, 9.39, 14.05], [1.81, 11.48, 15.41], [3.61, 10.43, 18.52], [1.81, 9.39, 19.89], [1.81, 11.48, 21.26], [3.65, 10.44, 24.34], [1.82, 9.41, 25.69], [1.83, 11.48, 27.03], [7.23, 10.43, 6.84], [5.42, 9.39, 8.22], [5.42, 11.47, 9.59], [-0.0, 10.43, 12.68], [5.42, 9.39, 14.05], [5.42, 11.48, 15.41], [-0.0, 10.43, 18.52], [5.42, 9.39, 19.89], [5.42, 11.48, 21.26], [0.01, 10.46, 24.32], [5.45, 9.41, 25.71], [5.45, 11.5, 27.09], [3.92, 1.27, 46.92], [1.57, 0.03, 46.91], [1.54, 4.83, 45.56], [2.75, 0.65, 45.73], [1.74, 2.18, 45.71], [3.76, 11.65, 45.7], [1.65, 0.0, 44.42], [3.84, 1.31, 44.43], [1.42, 3.44, 43.23], [4.07, 10.37, 43.23], [3.95, 2.74, 42.04], [0.34, 2.74, 41.97], [4.09, 0.01, 41.99], [1.41, 1.29, 41.98], [4.05, 10.38, 40.73], [1.44, 3.44, 40.73], [3.85, 1.35, 39.62], [1.64, 12.47, 39.61], [1.54, 4.82, 38.36], [2.75, 0.65, 38.36], [1.68, 2.08, 38.36], [3.81, 11.73, 38.36], [1.64, 12.47, 37.11], [3.85, 1.36, 37.1], [1.44, 3.44, 35.99], [4.05, 10.38, 35.99], [3.95, 2.74, 34.7], [0.34, 2.74, 34.75], [4.09, 0.01, 34.74], [1.41, 1.29, 34.74], [4.07, 10.37, 33.49], [1.43, 3.45, 33.49], [3.86, 1.27, 32.32], [1.64, 0.01, 32.31], [6.36, 0.65, 31.14], [2.75, 0.65, 31.01], [1.79, 2.2, 31.02], [3.71, 11.62, 31.02], [1.56, 0.07, 29.83], [3.96, 1.24, 29.85], [6.33, 5.44, 46.92], [3.98, 4.2, 46.91], [3.95, 9.0, 45.56], [5.16, 4.83, 45.73], [4.15, 6.35, 45.71], [6.17, 3.3, 45.7], [4.06, 4.18, 44.42], [6.25, 5.49, 44.43], [3.83, 7.62, 43.23], [6.48, 2.03, 43.23], [6.36, 6.91, 42.04], [2.75, 6.91, 41.97], [6.5, 4.18, 41.99], [3.82, 5.47, 41.98], [6.46, 2.03, 40.73], [3.85, 7.62, 40.73], [6.26, 5.53, 39.62], [4.05, 4.12, 39.61], [3.95, 9.0, 38.36], [5.16, 4.82, 38.36], [4.09, 6.26, 38.36], [6.22, 3.38, 38.36], [4.05, 4.12, 37.11], [6.26, 5.53, 37.1], [3.85, 7.61, 35.99], [6.46, 2.03, 35.99], [6.36, 6.91, 34.7], [2.75, 6.91, 34.75], [6.5, 4.18, 34.74], [3.81, 5.46, 34.73], [6.48, 2.03, 33.49], [3.83, 7.62, 33.49], [6.25, 5.47, 32.32], [4.07, 4.15, 32.27], [1.57, 4.83, 31.16], [5.18, 4.82, 30.99], [4.16, 6.34, 31.01], [6.2, 3.3, 31.0], [4.04, 4.21, 29.78], [6.39, 5.46, 29.85], [1.51, 9.62, 46.92], [6.39, 8.38, 46.91], [6.36, 0.65, 45.56], [0.34, 9.0, 45.73], [6.56, 10.52, 45.71], [1.35, 7.48, 45.7], [6.47, 8.35, 44.42], [1.43, 9.66, 44.43], [6.24, 11.79, 43.23], [1.66, 6.2, 43.23], [1.54, 11.09, 42.04], [5.16, 11.08, 41.97], [1.68, 8.36, 41.99], [6.23, 9.64, 41.98], [1.64, 6.21, 40.73], [6.26, 11.79, 40.73], [1.44, 9.7, 39.62], [6.46, 8.29, 39.61], [6.36, 0.65, 38.36], [0.34, 9.0, 38.36], [6.5, 10.43, 38.36], [1.4, 7.56, 38.36], [6.46, 8.29, 37.11], [1.44, 9.7, 37.1], [6.26, 11.79, 35.99], [1.64, 6.21, 35.99], [1.54, 11.09, 34.7], [5.15, 11.08, 34.75], [1.68, 8.36, 34.73], [6.22, 9.64, 34.74], [1.66, 6.2, 33.49], [6.24, 11.79, 33.49], [1.42, 9.67, 32.27], [6.47, 8.35, 32.32], [3.91, 8.98, 31.16], [0.3, 9.0, 31.0], [6.54, 10.53, 31.01], [1.32, 7.48, 31.0], [6.31, 8.37, 29.86], [1.45, 9.61, 29.78]], "relaxed_positions_A": [[1.8, 1.04, 6.84], [7.22, 12.52, 8.22], [7.22, 2.08, 9.59], [1.81, 1.04, 12.68], [0.0, 0.0, 14.05], [0.0, 2.09, 15.41], [1.81, 1.04, 18.52], [0.0, 0.0, 19.89], [0.0, 2.09, 21.26], [1.81, 1.06, 24.33], [0.02, 0.01, 25.72], [-0.0, 2.1, 27.11], [5.42, 1.04, 6.84], [3.61, 12.52, 8.22], [3.61, 2.08, 9.59], [5.42, 1.04, 12.68], [3.61, 0.0, 14.05], [3.61, 2.09, 15.41], [5.42, 1.04, 18.52], [3.61, 0.0, 19.89], [3.61, 2.09, 21.26], [5.44, 1.05, 24.35], [3.62, 0.02, 25.72], [3.61, 2.12, 27.05], [3.61, 4.17, 6.84], [1.8, 3.13, 8.22], [1.8, 5.21, 9.59], [3.61, 4.17, 12.68], [1.81, 3.13, 14.05], [1.81, 5.22, 15.41], [3.61, 4.17, 18.52], [1.81, 3.13, 19.89], [1.81, 5.22, 21.26], [3.6, 4.2, 24.32], [1.82, 3.14, 25.7], [1.81, 5.23, 27.11], [1.8, 7.3, 6.84], [7.22, 6.26, 8.22], [7.22, 8.34, 9.59], [1.81, 7.3, 12.68], [0.0, 6.26, 14.05], [0.0, 8.35, 15.41], [1.81, 7.3, 18.52], [0.0, 6.26, 19.89], [0.0, 8.35, 21.26], [1.84, 7.31, 24.35], [7.23, 6.28, 25.7], [0.03, 8.36, 27.04], [7.23, 4.17, 6.84], [5.42, 3.13, 8.22], [5.42, 5.21, 9.59], [7.23, 4.17, 12.68], [5.42, 3.13, 14.05], [5.42, 5.22, 15.41], [7.23, 4.17, 18.52], [5.42, 3.13, 19.89], [5.42, 5.22, 21.26], [0.01, 4.18, 24.34], [5.41, 3.15, 25.7], [5.42, 5.24, 27.04], [5.42, 7.3, 6.84], [3.61, 6.26, 8.22], [3.61, 8.34, 9.59], [5.42, 7.3, 12.68], [3.61, 6.26, 14.05], [3.61, 8.35, 15.41], [5.42, 7.3, 18.52], [3.61, 6.26, 19.89], [3.61, 8.35, 21.26], [5.42, 7.33, 24.33], [3.63, 6.27, 25.7], [3.64, 8.36, 27.12], [3.61, 10.43, 6.84], [1.8, 9.39, 8.22], [1.8, 11.47, 9.59], [3.61, 10.43, 12.68], [1.81, 9.39, 14.05], [1.81, 11.48, 15.41], [3.61, 10.43, 18.52], [1.81, 9.39, 19.89], [1.81, 11.48, 21.26], [3.65, 10.44, 24.36], [1.82, 9.41, 25.71], [1.83, 11.48, 27.06], [7.23, 10.43, 6.84], [5.42, 9.39, 8.22], [5.42, 11.47, 9.59], [0.0, 10.43, 12.68], [5.42, 9.39, 14.05], [5.42, 11.48, 15.41], [0.0, 10.43, 18.52], [5.42, 9.39, 19.89], [5.42, 11.48, 21.26], [0.01, 10.46, 24.33], [5.45, 9.4, 25.72], [5.44, 11.5, 27.12], [3.92, 1.27, 46.89], [1.57, 0.03, 46.89], [1.54, 4.82, 45.54], [2.75, 0.65, 45.71], [1.74, 2.18, 45.69], [3.76, 11.65, 45.68], [1.66, 0.0, 44.4], [3.84, 1.31, 44.41], [1.43, 3.44, 43.2], [4.07, 10.37, 43.21], [3.95, 2.74, 42.02], [0.34, 2.73, 41.95], [4.09, 0.01, 41.97], [1.41, 1.29, 41.96], [4.05, 10.38, 40.71], [1.44, 3.44, 40.71], [3.85, 1.35, 39.59], [1.64, 12.47, 39.59], [1.54, 4.82, 38.34], [2.75, 0.65, 38.34], [1.68, 2.08, 38.34], [3.81, 11.73, 38.34], [1.64, 12.46, 37.09], [3.85, 1.35, 37.08], [1.44, 3.44, 35.97], [4.05, 10.38, 35.97], [3.95, 2.74, 34.68], [0.34, 2.74, 34.73], [4.09, 0.01, 34.73], [1.4, 1.29, 34.72], [4.07, 10.37, 33.47], [1.42, 3.45, 33.47], [3.85, 1.28, 32.33], [1.64, 0.01, 32.32], [6.37, 0.65, 31.14], [2.75, 0.65, 31.02], [1.79, 2.2, 31.03], [3.71, 11.62, 31.03], [1.56, 0.07, 29.84], [3.96, 1.24, 29.86], [6.33, 5.44, 46.89], [3.98, 4.2, 46.89], [3.95, 9.0, 45.54], [5.16, 4.83, 45.71], [4.15, 6.35, 45.69], [6.17, 3.3, 45.68], [4.07, 4.17, 44.4], [6.25, 5.48, 44.41], [3.84, 7.62, 43.2], [6.48, 2.03, 43.21], [6.36, 6.91, 42.02], [2.75, 6.91, 41.95], [6.5, 4.18, 41.97], [3.82, 5.46, 41.96], [6.46, 2.03, 40.71], [3.85, 7.61, 40.71], [6.26, 5.53, 39.59], [4.05, 4.12, 39.59], [3.95, 9.0, 38.34], [5.16, 4.82, 38.34], [4.09, 6.26, 38.34], [6.22, 3.38, 38.34], [4.05, 4.12, 37.09], [6.26, 5.53, 37.08], [3.85, 7.61, 35.97], [6.46, 2.03, 35.97], [6.36, 6.91, 34.68], [2.75, 6.91, 34.73], [6.5, 4.18, 34.73], [3.81, 5.46, 34.71], [6.48, 2.03, 33.47], [3.83, 7.62, 33.47], [6.24, 5.47, 32.33], [4.08, 4.14, 32.28], [1.57, 4.83, 31.14], [5.18, 4.82, 31.0], [4.16, 6.33, 31.01], [6.2, 3.3, 31.01], [4.04, 4.2, 29.79], [6.39, 5.47, 29.86], [1.51, 9.62, 46.89], [6.39, 8.38, 46.89], [6.36, 0.65, 45.54], [0.34, 9.0, 45.71], [6.56, 10.52, 45.69], [1.35, 7.48, 45.68], [6.48, 8.35, 44.4], [1.43, 9.66, 44.41], [6.24, 11.79, 43.2], [1.66, 6.2, 43.21], [1.54, 11.09, 42.02], [5.16, 11.08, 41.95], [1.68, 8.35, 41.97], [6.23, 9.64, 41.96], [1.64, 6.2, 40.71], [6.26, 11.79, 40.71], [1.44, 9.7, 39.59], [6.46, 8.29, 39.59], [6.36, 0.65, 38.34], [0.34, 9.0, 38.34], [6.5, 10.43, 38.34], [1.4, 7.56, 38.34], [6.46, 8.29, 37.09], [1.44, 9.7, 37.08], [6.26, 11.79, 35.97], [1.64, 6.2, 35.97], [1.54, 11.09, 34.68], [5.16, 11.08, 34.73], [1.68, 8.36, 34.72], [6.22, 9.64, 34.72], [1.66, 6.2, 33.47], [6.24, 11.8, 33.47], [1.42, 9.67, 32.28], [6.47, 8.35, 32.33], [3.92, 8.99, 31.14], [0.3, 9.0, 31.0], [6.53, 10.53, 31.02], [1.32, 7.48, 31.01], [6.32, 8.36, 29.87], [1.44, 9.62, 29.79]], "largest_force_eV_per_A": 0.06}, "run_times": ["structure search with the learned potential PET-MAD and D3 (216 atoms): 816 s on 16 vCPUs (AMD EPYC).", "r²SCAN+rVV10 potentials and edges of a bulk crystal in our DFT code, 2 runs (3 to 8 atoms): 4 to 5 s each on 16 vCPUs (AMD EPYC).", "HSE06 band edges of a bulk crystal in our DFT code, 2 runs (3 to 8 atoms): 5 to 10 s each on 16 vCPUs (AMD EPYC, Intel Xeon).", "r²SCAN+rVV10 relaxation of a slab in our DFT code, 3 runs (96 to 216 atoms): 30 to 321 s each on 16 vCPUs (AMD EPYC, Intel Xeon).", "r²SCAN+rVV10 single point of a slab in our DFT code, 3 runs (96 to 216 atoms): 43 to 453 s each on 16 vCPUs (AMD EPYC, Intel Xeon)."]}